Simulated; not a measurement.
{"formula": "VNiRh2", "space_group": "R-3m", "property": "orbital make-up of the electronic states", "method": {"name": "r²SCAN, with Löwdin's projections of the states", "program": "our DFT code", "known_error": "In our tests on 61 crystals, our DFT code and VASP agreed within 0.05 eV on a centre and 1 point on a share nine times in ten, but another choice of orbitals often changes a share by 10 to 60% of itself, and typically moves a centre by 0.1 eV, or by 0.3 for an early metal's d and 0.7 for a metal's p."}, "notes": ["Our DFT code projects the states on free atoms' orbitals, made orthogonal by Löwdin's method, and our own script averages over energy, so counts and shares are approximate.", "A shell's centre is the mean energy of the middle 80% of its filled states, over all its element's atoms, and its marks are the means around their 10% and 90% points. Its count includes its share of the bonds, so a formally empty shell has one too.", "Energies are from the Fermi level, and states are counted down to −12 eV, or −17 for V 3d. A shell may have gaps between its marks, so its centre is a mean and needn't be a level. Weight in a distant band can pull a mark far out, and the centre too.", "Densities of states are of both spins, and are converged to about 5%, except beside narrow peaks and in dips. Those at the Fermi level are averaged over about 0.1 eV, so beside a steep edge they take in its tail.", "The rest of the states lies in shells that aren't named, such as most elements' outer s, or in no orbital, as between the atoms. Most metals' empty p shells aren't projected on, so their neighbours' counts and shares take in part of that weight."], "caution": "The crystal's structure or ground state is in some doubt; see the notes after the results.", "structure": {"cell": {"a": 5.304, "c": 18.864}, "sites": [["V", "3a", 0, 0, 0], ["V", "6c", 0, 0, 0.2176], ["Ni", "9e", 0.5, 0, 0], ["Rh", "18h", 0.1657, 0.8343, 0.5586]], "relaxed_in": "r²SCAN", "starting_structure": "a guess, made by putting other elements into another crystal's structure, and relaxing or resizing it with learned potentials"}, "values": {"filled_shells": {"V 3d": {"electrons_per_atom": 3.8, "centre_eV": -2.47, "lower_mark_eV": -5.1, "upper_mark_eV": -0.6}, "Ni 3d": {"electrons_per_atom": 8.8, "centre_eV": -2.13, "lower_mark_eV": -4.0, "upper_mark_eV": -0.8}, "Rh 4d": {"electrons_per_atom": 8.2, "centre_eV": -3.38, "lower_mark_eV": -5.5, "upper_mark_eV": -1.1}}, "states_at_the_fermi_level_per_eV_per_atom": 0.64, "mean_states_per_eV_per_atom_in_ranges_from_the_fermi_level": {"−1.5 to 0 eV": 1.21, "−0.3 to 0 eV": 0.58, "0 to 0.3 eV": 0.7, "0 to 1.5 eV": 1.29}, "shares_at_the_fermi_level_percent": {"Rh 4d": 44, "Ni 3d": 32, "V 3d": 16, "the rest": 7}, "states_at_the_fermi_level_per_eV_per_atom_of_its_element": {"V 3d": 0.42, "Ni 3d": 0.81, "Rh 4d": 0.57}}, "ground_state": {"method": "r²SCAN", "program": "our DFT code", "energy_above_hull_meV_per_atom": 20, "magnetic_order": "ferrimagnetic", "kind_of_order_is_decided_in_this_method": false}, "notes_on_the_results": {"notes": ["Within 1.5 eV of the Fermi level the density of states, per eV and atom and averaged over about 0.1 eV, is highest (1.85) at −1.45 eV. Within 1.5 eV of the Fermi level it is lowest (0.55) at −0.15 eV.", "The remaining notes are on the crystal's structure and ground state.", "The magnetic order is undecided, since the lowest states are too close to rank with confidence. DFT often gives a metal weak moments that the real one lacks, so this one's may not be real."]}, "run_times": {"this_property": ["Our DFT code, r²SCAN single point with density of states (12 atoms, 8×8×8 k-mesh, 15×15×15 k-mesh for the density of states, spin-polarised): 81 s on 16 vCPUs (AMD EPYC)."]}}